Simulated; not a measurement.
{"reaction": "Ga(CH3)3 + GeH4 → GaH(CH3)2 + GeH3CH3", "what": "Exchange of ligands in the gas: CH3 on Ga changes places with H on the Ge of GeH4.", "about": "One reaction of two uncharged molecules in the gas. The first is a precursor for atomic layer or chemical vapour deposition, a fragment of one or the product of its earlier exchanges, and the other a co-reactant, etchant, by-product or radical that it may meet. Such reactions run where doses overlap, and are only analogues of those on a surface. The reaction was listed by rule, so the same pair may react faster in another way, and its molecules may never have been made. Each is taken as a monomer, though some, such as BH3 and many of Al's, dimerise. Formulas show which atoms are joined, and no multiple bonds.", "method": {"program": "PySCF 2.15.1, in Gaussian basis sets with density fitting. Elements beyond Kr have scalar-relativistic core potentials, and lighter ones no relativity.", "search": "The learned potential OrbMol-v2 searched each molecule's shapes, conformers and spins. It sought the path from random guesses with the bonds half made, and by drawing the free molecules together, and followed each saddle down on both sides. Isomers of one complex are taken to interconvert freely.", "structures": "The lowest few forms of each molecule and the lowest path's saddles were relaxed in ωB97X-D3(BJ), in def2-TZVP with def2-SVP on C and H. So were that path's intermediates, and the reactants' complex and the deepest one where the potential binds them by over 34 kJ/mol, in one whole spin. That functional also gave the harmonic vibrations (by finite differences), the dipoles, the Mayer bond orders and the Hirshfeld charges, whose free atoms are spherical, spin-restricted Hartree–Fock ones.", "energies": "Single points on those structures in def2-TZVPD, with no counterpoise correction. ωB97M-V is the main method, and each molecule has the spin that is lowest in it. Open shells are unrestricted, and so is a singlet saddle, pair's complex or molecule with a partly filled d shell, where ωB97X-D3(BJ) finds that lower. Those states were tested for stability only in that functional, from which the others start. The d⁰ molecules of Cr, Ru and Os were tested too, unless a doubt says otherwise, but are taken as open shells only where all four functionals prefer that by 8 kJ/mol or more, since exact exchange favours it. Other singlet molecules are restricted and untested. r²SCAN has no exact exchange, and usually puts barriers too low. Spin–orbit coupling is left out, but for the levels of free O, OH and halogen atoms, which are from separate first-order PBE0 runs in our DFT code.", "CCSD(T)": "On restricted Hartree–Fock orbitals with a frozen core, in def2-TZVPP, plus MP2's change on going to def2-QZVPP. It isn't extrapolated to a complete basis. Transition metals' outer s and p shells, and the d shells of Ga to Br and In to I, are correlated in these valence bases with no counterpoise correction, which overbinds their saddles and complexes (by up to 26 kJ/mol, or 39%, in a few tests in MP2).", "thermal_terms": "Ideal gases at 1 bar, of rigid rotors with unscaled harmonic vibrations, each in one conformer. The entropy of modes under about 100 cm⁻¹ is damped by Grimme's formula. All the methods share these terms.", "rates": "Transition-state theory from the free reactants over each saddle, with Eckart's tunnelling. That is in series with their meeting, as hard spheres 5 Å across, and with the products' parting, by detailed balance with such a meeting (or for a single product, with its falling apart at kT/h). They're forward rates, in the limit of high pressure, with any complex in a steady state. An error of 10 kJ/mol changes one eightfold at 300 °C. The shared entropies' error can be tenfold too, and isn't in the spread."}, "known_errors": ["Against measurements on small molecules, ωB97M-V missed three of our five marks. Its reaction enthalpies are off by 7 kJ/mol on average (8%) in 27 cases with no transition metal, which passed, and by 20 (24%) in 14 with one, which missed. Its 16 rates of abstraction are off threefold on average, which passed. Its 12 other rates are off twentyfold, and their changes between like cases by 106%, which missed. The worst are its only two of transition metals: Ti(NMe2)4 with NH3 is ten million times too slow, for no known reason, and Fe(CO)4 with H2, which changes spin, 20,000 times too fast. Its 20 activation energies are off by 7 kJ/mol (42%), which missed. In that order CCSD(T), which lacks that Ti case, is off by 6%, 16%, elevenfold, eightfold and 21%. Four more cases have no calculated rate. Nearly all the rates are of silanes and germanes, and none is of Mo, W, Ru, Rh or Ir, nor of an exchange between centres, a silylation, an addition to an oxo or a transfer of O.", "In 47 random cases with a rate, most of them small, a separate search from other random starts gave one over ten times higher in 1 (2%), by 300,000 times, and over ten times lower in 2.", "DFT refines only the potential's lowest saddle for a stage, unless that fails. "], "molecules": {"Ga(CH3)3": {"spin": "singlet", "reacting_bonds": ["Ga–C 1.97 Å, order 1.03"], "charges_e": ["Ga +0.52"], "dipole_D": 0.0, "symmetry_number": 6}, "GeH4": {"spin": "singlet", "reacting_bonds": ["Ge–H 1.53 Å, order 0.96"], "charges_e": ["Ge +0.24"], "dipole_D": 0.0, "symmetry_number": 12}, "GaH(CH3)2": {"spin": "singlet", "reacting_bonds": ["Ga–H 1.58 Å, order 0.94"], "charges_e": ["Ga +0.47"], "dipole_D": 0.68, "symmetry_number": 2}, "GeH3CH3": {"spin": "singlet", "reacting_bonds": ["Ge–C 1.95 Å, order 1.06"], "charges_e": ["Ge +0.28"], "dipole_D": 0.73, "symmetry_number": 3}}, "reaction_enthalpy_at_298_K_kJ_mol": {"ωB97M-V": 4.7, "PW6B95-D3(BJ)": 4.8, "PBE0-D3(BJ)": 4.4, "r²SCAN-D4": 5.8, "CCSD(T)": 6.5, "range": "2.1 kJ/mol, of values near zero", "signs": "agree"}, "of_which_zero_point_kJ_mol": 2.5, "reaction_entropy_at_298_K_J_mol_K": 12.7, "ωB97M-V_reaction_free_energy_at_1_bar_kJ_mol": {"100 °C": -0.4, "200 °C": -2.2, "300 °C": -4.1, "400 °C": -6.1}, "paths": [{"whole_spin": "singlet", "tries": 128, "path": "The lowest found. A lower one may exist.", "stages": [{"saddle_between": "the reactants' complex and the products' complex, by descents in DFT", "imaginary_mode_cm-1": "384i", "enthalpy_over_the_free_reactants_at_298_K_kJ_mol": {"ωB97M-V": 134.5, "PW6B95-D3(BJ)": 127.8, "PBE0-D3(BJ)": 121.2, "r²SCAN-D4": 118.7, "CCSD(T)": 131.2, "range": "15.8 kJ/mol, 12% of their mean size", "signs": "agree"}, "of_which_zero_point_kJ_mol": 10.7, "entropy_at_298_K_J_mol_K": -158.5, "parting": ["Ga–C 2.16 Å, order 0.57", "Ge–H 1.83 Å, order 0.39"], "forming": ["Ga–H 1.67 Å, order 0.49", "Ge–C 2.36 Å, order 0.50"], "other_bonds_between_the_two": ["Ga–Ge 2.70 Å, order 0.30"], "charge_on_the_first_reactants_atoms_e": -0.02, "structure_Å": "Ga 0.00 0.00 0.00; C -0.70 -1.42 -1.17; H -1.60 -1.09 -1.70; H 0.05 -1.72 -1.92; H -0.96 -2.31 -0.58; C -1.67 0.54 1.27; H -1.51 1.17 2.15; H -2.72 0.57 0.96; H -1.50 -0.51 1.60; C 1.54 -0.03 1.22; H 1.66 0.94 1.74; H 2.48 -0.24 0.68; H 1.41 -0.80 1.99; Ge -1.35 2.32 -0.25; H -2.34 2.90 0.81; H -0.35 3.50 -0.42; H -2.15 2.00 -1.51; H 0.08 1.39 -0.91"}]}], "rates": {"°C": [100, 200, 300, 400], "log10_rate_constant_cm3_per_molecule_and_s": {"ωB97M-V": [-33.4, -29.2, -26.5, -24.5], "PW6B95-D3(BJ)": [-32.5, -28.5, -25.8, -24.0], "PBE0-D3(BJ)": [-31.6, -27.8, -25.2, -23.4], "r²SCAN-D4": [-31.2, -27.5, -25.0, -23.2], "CCSD(T)": [-33.0, -28.9, -26.2, -24.2], "range": [2.2, 1.7, 1.5, 1.3]}, "ωB97M-V_log10_chance_per_collision": [-23.9, -19.8, -17.1, -15.1], "ωB97M-V_limited_at_300_°C_by": "a saddle", "ωB97M-V_tunnelling_factor_at_the_highest_saddle": [1.1, 1.1, 1.0, 1.0]}, "run_times": ["search over shapes, conformers and spins, with the learned potential OrbMol-v2, 4 runs (5 to 13 atoms): 10 to 19 s each on 4 vCPUs (AMD EPYC, Intel Xeon).", "ωB97X-D3(BJ) relaxations and vibrations, and single points in four functionals, in PySCF, 4 runs (5 to 13 atoms): 24 to 341 s each on 4 vCPUs (AMD EPYC, Intel Xeon).", "search for a reaction's path, with the learned potential OrbMol-v2, 2 runs (18 atoms): 459 to 491 s each on 16 vCPUs (AMD EPYC).", "ωB97X-D3(BJ) saddle search and vibrations, and single points in four functionals, in PySCF (18 atoms): 3,177 s on 8 vCPUs (Intel Xeon).", "CCSD(T) in a triple-zeta basis, and MP2 in that and a quadruple-zeta one, in PySCF (18 atoms): 1,052 s on 32 vCPUs (AMD EPYC).", "CCSD(T) in a triple-zeta basis, and MP2 in that and a quadruple-zeta one, in PySCF, 2 runs (10 to 13 atoms): 109 to 567 s each on 8 vCPUs (Intel Xeon).", "CCSD(T) in a triple-zeta basis, and MP2 in that and a quadruple-zeta one, in PySCF, 2 runs (5 to 8 atoms): 44 to 70 s each on 4 vCPUs (AMD EPYC, Intel Xeon)."]}